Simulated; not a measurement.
{"fragment": "HF", "formula": "HF", "covered_by": "F*, about 11.6 a nm²", "face": "Ir(111)", "about": "Part of a network of reactions for the thermal atomic layer deposition of Ir on itself. The slab was cut from the crystal at rev-vdW-DF2's lattice (a = 3.859 Å), and is 11.1 Å thick, with its lowest 67% of atoms held. In rev-vdW-DF2's tests of this slab with Cl, CO and an adatom, a finer k-mesh than the energies' moved an energy of adsorption by up to 0.02 eV (1.0%), a wider cell (where the site was the same) by 0.05 eV (2.3%), and more held layers by 0.06 eV (2.9%), where the percentages are of those energies' mean size.", "method": "Plane-wave PAW DFT. rev-vdW-DF2 made the structures and vibrations, from starts that learned potentials proposed, and r²SCAN+rVV10, optB88-vdW and RPBE are single points on those structures. optB88-vdW is close kin to rev-vdW-DF2, so their agreement shows little. RPBE has no dispersion, so it binds large fragments too weakly, to the slab and to each other. A star marks what is adsorbed. Energies are electronic, with no zero-point energy unless they say so. PET-MAD ran with D3 dispersion.", "no_result": "In DFT no start left it on the surface with the layer and the slab whole, and with no bond to a spectator that would count here as another species. That doesn't show that it can't bind.", "run_times": ["a search for a fragment's layers with the learned potential PET-MAD (118 atoms): 2,085 s on 16 vCPUs (AMD EPYC).", "anneals by molecular dynamics, and relaxations with a learned potential, and not DFT (108 atoms): 127 s on one shared H100.", "relaxations with a learned potential, and not DFT, 2 runs (108 to 110 atoms): 1 to 2 s each on one shared H100.", "rev-vdW-DF2 relaxation of a slab, 8 runs (108 to 110 atoms): 71 to 474 s each on 16 vCPUs (AMD EPYC, Intel Xeon).", "rev-vdW-DF2 single point on a slab, with a search for lower electronic states, 2 runs (108 atoms): 63 to 446 s each on 16 vCPUs (AMD EPYC).", "a search for a fragment's poses with the learned potential PET-MAD (98 atoms): 159 s on 16 vCPUs (AMD EPYC).", "a search for a fragment's poses among spectators with the learned potential PET-MAD (110 atoms): 394 s on 16 vCPUs (AMD EPYC).", "r²SCAN+rVV10 single point on a slab, with a search for lower electronic states (108 atoms): 305 s on 16 vCPUs (AMD EPYC).", "optB88-vdW single point on a slab, with a search for lower electronic states (108 atoms): 67 s on 16 vCPUs (AMD EPYC).", "RPBE single point on a slab, with a search for lower electronic states (108 atoms): 52 s on 16 vCPUs (AMD EPYC)."]}